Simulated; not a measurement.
{"film": "amorphous Ga–Zn oxide (Ga:Zn = 5:1)", "defect": "one F in place of an O", "series": "F atoms in place of O in amorphous Ga–Zn oxide (Ga:Zn = 5:1), from site to site", "method": "Plane-wave PAW DFT in our DFT code, at the one k-point (¼, ¼, ¼) and at the film's own fixed lattice. r²SCAN found the structures, with the middle of a smooth cutoff at 330 eV in the searches and then at 540 eV. HSE06, DD-PBE0 and HISS are single points at those structures, at 510 eV. DD-PBE0 has 1/ε∞ = 0.309 of exact exchange, by the film's calculated ε∞, and HISS is a double range-separated hybrid. An even number of electrons was relaxed without spin, and then tested for a lower magnetic state in r²SCAN, but not in the hybrids. \"HSE06, relaxed\" is no single point, but has each structure converged again in HSE06. At each charge DFT relaxed starting structures about the site. Where a first round of those gave a form of the wanted sort, with an even number of electrons, a learned potential proposed more. The lowest form of that sort was taken, which needn't be the lowest in the cell. Where hops were searched, it then settled, step by step, into any lower minimum that it reaches with its charge kept, either over less than 0.2 eV or, if that minimum is no hop away, by a way no higher than its lowest hop. The film wasn't annealed about it. At +1 it's the ion F⁻ at the chosen O's site, or within 2.5 Å of it. At −1, r²SCAN searched for a form that traps two further electrons on metals, of which one lies within 4.2 Å of that site or of the ion. Where there is none, or the level (+1/−1) lies over the conduction edge, it's a shallow donor as far as this search shows, and any such trap is at most metastable. Its starts had the ion at or beside its site, so that form and level are for an ion that has had no time to diffuse away. Parting into a neutral vacancy and a distant ion is often lower, and is estimated apart, where both were calculated. That adds the vacancy's formation energy to that of the added ion that is its cell's lowest in r²SCAN, with no interaction or barrier. Charge 0 wasn't searched, since all three traps of one electron that we tested gave it to the band in a larger cell. A hop moves the defect by over 1.5 Å, or changes which anions are bonded to each other. It keeps its charge all the way, and in r²SCAN has a barrier back of at least 0.15 eV. Ways on which the charge leaves for a band weren't aimed at, and don't count. A move of under 2.5 Å counts only if the ion both loses a metal and gains one. Changing places with an O was hardly searched. A hop may only cross the void that it's in, and leaving that can take several times as much, so the lowest doesn't show how mobile it is. Its hops were aimed at places between the film's atoms. Most leave its own site vacant, though an O may move in. Those by way of a second vacancy, which may be far lower, weren't searched. A hop's barrier is r²SCAN's highest saddle over the start, with no zero-point energy or correction for images. Where it has several, those within 0.1 eV of that one were tested too, and some lower ones, as where its prefactor is large. Its rate adds the waiting time over any of them that lengthens the wait by a quarter or more in some method. An untested one may still be the slowest. A rate is along that one way, and counts no time in any minimum but the start. A hop's end may fall further. A single hop may be undone, so these aren't the activation energies of diffusion. Climbing-image nudged elastic bands (NEBs) ran towards the likeliest neighbouring minima. A saddle was sought at each hump, and any that converged was relaxed down both sides, until saddles, or NEBs with no hump, joined the two ends, or a few rounds had run. The lowest hops found are given, with each sort of end in turn. Rates are from harmonic transition-state theory with quantum modes and no thermal expansion, times Skodje and Truhlar's tunnelling factor for a parabolic barrier. A prefactor is one saddle's rate divided by exp(−barrier/kT), so it includes the zero-point energy, which the barrier leaves out. Every method's rate has r²SCAN's prefactor, in which any other mode within 15 cm⁻¹ of zero counts as 15. The modes are the whole cell's, at the lower cutoff. Structures and charges are r²SCAN's. A way that was still unjoined after a few rounds of NEBs was dropped, unless those put it under every joined hop, in which case more were run. In, Ga and Zn count as bonded to O, F or N within 2.65, 2.35 and 2.5 Å, and to Cl within 0.35 more. Two anions are bonded within 2.1 Å, or 2.3 with Cl. A metal's count of O leaves out an added O₂. Its bond to O is broken or made if it passes that length by 0.15 Å on both sides.", "film's_making": "The film is modelled by 8 cubic, periodic and stoichiometric cells of 174 atoms, with no surface and no hydrogen of their own. A learned potential cooled each from a melt, at 10 K/ps from 1,900 to 700 K, at no pressure. r²SCAN relaxed the cells to zero pressure, though a cube keeps a shear stress of about 1 GPa, and aged them: it put a vacancy (neutral, and +2) or a proton at each O, or a hydride beside each metal atom, relaxed, undid that and relaxed again, and kept any form that was over 0.04 eV lower with no O–O or metal–metal bond. A wider search can still find lower ones. A sputtered or ALD film isn't made so, and its structure may differ.", "known_errors": "At 14 sites of seven such defects in two compositions, r²SCAN's search was repeated with about twice the starts and paths. Two, of F and Cl in an O's place, found lower starts and hadn't ended. Of the others' 14 lowest barriers, eight stayed within 0.05 eV, and six fell, by 3 to 23%, so a lower hop is often missed. Converged again in cells four times as large, in r²SCAN at the lower cutoff, 13 barriers moved by 0.06 eV (root mean square; 4% of their mean), and one of them by about 20%. Another, which moves 26 atoms, didn't converge there. At the same structures, 94 r²SCAN barriers, none of them O₂'s, differed in VASP by 0.05 eV (root mean square; 4% of their mean), and the oxide ion's by 9%. Against the RPA at the same structures, 131 barriers of F, Cl, N₂ and the oxide ion differed by 8% in r²SCAN, 4% in HSE06, 5% in DD-PBE0 and 14% in HISS (root mean squares, over their mean of 1.3 eV). These defects' prefactors weren't tested, and nor was the harmonic approximation.", "lab_check": "We know of no measured barrier or rate that is surely this defect's, so these values are unchecked.", "cell": {"atoms": "Ga60 Zn12 O102", "side_Å": 12.86, "film's_density_g/cm³": 5.2}, "site": "cell 7, site 167 (Ga2Zn), an O that was chosen at random, apart from its cell's others", "charges": [{"charge": "+1", "start": {"it_is": "a fluoride ion", "its_anions": [{"atom": "F", "its_metals_(and_how_many_O_each_has)": "Ga at 1.90 Å (3 O), Ga at 1.95 Å (4 O), Zn at 2.44 Å (4 O)", "Bader_charge_e": -0.8}]}, "search": "18 relaxations at neighbouring places, 23 NEBs and 24 saddles, some of which may be the same", "hops": [{"hop": "F moves to another place", "its_move_Å": 3.98, "its_metals": {"kept": "Ga", "lost": "GaZn", "gained": "Ga"}, "from_its_site_at_the_start_and_the_end_Å": [0.4, 4.2], "an_O_ends_within_1_Å_of_where_it_was": false, "saddles_on_the_way": 4, "at_the_highest": "a rearrangement on the way", "film's_change": {"furthest_move": "F by 3.98 Å", "move_over_0.5_Å": "1 F, 1 Zn, 4 O and 2 Ga", "bonds_broken": "2 Ga–O and 1 Zn–O", "bonds_made": "2 Ga–O and 2 Zn–O"}, "saddle": {"its_unstable_mode_moves_most": "Zn", "its_anions": [{"atom": "F", "its_metals_(and_how_many_O_each_has)": "Ga at 1.97 Å (4 O), Ga at 2.22 Å (4 O)", "Bader_charge_e": -0.8}], "moving_O's_metals": "Ga at 1.82 Å (4 O), Ga at 1.87 Å (5 O), Ga at 1.95 Å (5 O)", "atoms_within_3.5_Å_of_the_moving_O_xyz": "O 0.00 0.00 0.00; Ga 1.44 1.03 0.43; Ga 0.19 0.01 -1.86; Ga -0.61 -1.80 0.46; O -0.77 -1.87 -1.41; O 1.57 1.40 -1.42; O -2.14 -0.96 1.23; O 0.93 -2.06 1.58; O 0.70 2.36 1.48; Zn -2.06 2.21 0.80; O 3.02 0.43 1.08; O -1.11 0.57 -3.09; O -3.24 1.15 -0.36; O 1.12 -1.19 -3.04", "imaginary_wavenumber_cm⁻¹": 31}, "end": {"it_is": "a fluoride ion", "its_anions": [{"atom": "F", "its_metals_(and_how_many_O_each_has)": "Ga at 2.00 Å (4 O), Ga at 2.21 Å (4 O)", "Bader_charge_e": -0.8}]}, "end_over_the_start_eV": {"r²SCAN": 1.55, "HSE06": 1.57, "DD-PBE0": 1.65, "HISS": 1.77, "HSE06, relaxed": 1.57}, "barrier_eV": {"r²SCAN": 1.7, "HSE06": 1.72, "DD-PBE0": 1.78, "HISS": 1.88, "HSE06, relaxed": 1.71}, "barrier's_range_across_methods": {"eV": 0.17, "percent_of_their_mean": 10}, "zero-point_change_eV": -0.03, "other_saddles_that_slow_it": [{"over_r²SCAN's_highest_eV": {"r²SCAN": -0.07, "HSE06": -0.02, "DD-PBE0": 0.02, "HISS": 0.08}, "imaginary_wavenumber_cm⁻¹": 41, "zero-point_change_eV": -0.06, "prefactor_THz": {"100 °C": 32.0, "250 °C": 24.0, "400 °C": 21.0}}], "rates": {"100 °C": {"prefactor_THz": 30.0, "log10_of_the_rate_per_second": {"r²SCAN": -9.6, "HSE06": -9.9, "DD-PBE0": -11.0, "HISS": -13.0, "HSE06, relaxed": -9.9}, "range_in_decades": 3.4}, "250 °C": {"prefactor_THz": 27.0, "log10_of_the_rate_per_second": {"r²SCAN": -3.1, "HSE06": -3.3, "DD-PBE0": -4.2, "HISS": -5.6, "HSE06, relaxed": -3.3}, "range_in_decades": 2.5}, "400 °C": {"prefactor_THz": 26.0, "log10_of_the_rate_per_second": {"r²SCAN": 0.5, "HSE06": 0.3, "DD-PBE0": -0.4, "HISS": -1.4, "HSE06, relaxed": 0.3}, "range_in_decades": 1.9}}, "notes": ["Its rates count the other saddle given too, while the barrier and the prefactor beside them are those of r²SCAN's highest alone. A height over it is from single points at both saddles, as the search left them, with spin tested only at a narrow gap. Relaxed HSE06 takes HSE06's."]}], "barriers_of_the_other_hops_that_were_found,_in_r²SCAN_at_the_lower_cutoff_eV": [1.83, 1.98, 2.07, 2.62, 3.14]}], "note_on_the_runs": "A run of rough relaxations has up to four, with the time of all and the steps of the longest.", "run_times": ["rough r²SCAN relaxations of a search, in our DFT code, 5 runs (174 atoms): 481 to 1,002 s each on 4 vCPUs (AMD EPYC, Intel Xeon).", "rough r²SCAN bands, with their saddles and descents, in our DFT code, 23 runs (174 atoms): 164 to 8,610 s each on 4 vCPUs (AMD EPYC, AMD EPYC 9755, Intel Xeon).", "r²SCAN saddle search and single point, in our DFT code (174 atoms): 301 s on 8 vCPUs (AMD EPYC 9755).", "single points in HSE06, DD-PBE0, HISS, with the search for lower states, in our DFT code, 2 runs (174 atoms): 38 to 39 s each on one H100.", "HSE06 saddle search and single point, in our DFT code (174 atoms): 55 s on one H100.", "r²SCAN relaxation and single point, in our DFT code (174 atoms): 215 s on 8 vCPUs (AMD EPYC 9755).", "HSE06 relaxation and single point, in our DFT code (174 atoms): 25 s on one H100.", "the whole cell's rough r²SCAN force constants, by finite differences, in our DFT code, 4 runs (174 atoms): 217 to 239 s each on one H100.", "single points in r²SCAN, HSE06, DD-PBE0, HISS, with the search for lower states, in our DFT code, 3 runs (174 atoms): 41 to 74 s each on one H100."]}